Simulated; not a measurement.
{"formula": "Ca3Ge5", "space_group": "Cmcm", "property": "plasma frequency and Fermi velocity", "method": {"name": "r²SCAN", "program": "The DFT code and BoltzTraP2 26.3.1", "known_error": "In our tests on 28 metals, its plasma frequencies missed the measured ones by 13% in the median and were mostly too high, most of all in the magnets Fe and FeSn, at 1.7 and 2.6 times the measured."}, "notes": ["BoltzTraP2 interpolated the bands from 1859 irreducible k-points. The sums over the Fermi surface are at 300 K, without spin–orbit coupling. The plasma frequency is Drude's, unscreened. All electrons are taken to have one mean free path λ, which isn't calculated. Correlations that make electrons heavier are left out."], "structure": {"cell": {"a": 9.572, "b": 7.78, "c": 9.682}, "sites": [["Ca", "4c", 0, 0.1593, 0.25], ["Ca", "8e", 0.2974, 0, 0], ["Ge", "4c", 0, 0.5575, 0.25], ["Ge", "8f", 0, 0.1867, 0.5568], ["Ge", "8g", 0.1922, 0.7932, 0.25]], "relaxed_in": "r²SCAN", "starting_structure": "a guess, made by putting other elements into another crystal's structure, and relaxing or resizing it with learned potentials"}, "values": {"plasma_frequency_eV": 3.15, "rms_fermi_velocity_1e5_m_per_s": 4.96, "resistivity_times_mean_free_path_1e-16_ohm_m2": 26.1, "lowest_plasma_frequency_eV": 2.69, "highest_plasma_frequency_eV": 3.45, "resistivity_times_mean_free_path_along_best_axis_1e-16_ohm_m2": 22.6, "resistivity_times_mean_free_path_along_worst_axis_1e-16_ohm_m2": 37.0}, "ground_state": {"method": "r²SCAN", "program": "dft", "energy_above_hull_meV_per_atom": 69, "magnetic_order": "none"}, "notes_on_the_results": {"notes": ["The plasma frequency is 3.45 eV along c, 3.25 along b and 2.69 along a, with a root mean square of 3.15. On their own k-mesh, these sums have 0.35 states per eV and atom at the Fermi level.", "The resistivity times λ is 22.6 × 10⁻¹⁶ Ω m² along c, 22.9 along b and 37.0 along a, with a harmonic mean of 26.1.", "The remaining notes are on the crystal's structure and ground state.", "Another structure of this formula, one built by analogy with a form of Yb₃Ge₅, in space group P-62m, lies 14 meV per atom below the crystal."]}, "run_times": {"this_property": ["r²SCAN single point with band energies, 9 runs (16 atoms, 144 k-points): from 23 s (bands at 320 k-points) to 2.8 min (bands at 1,859 k-points) on 16 vCPUs, summing to 7.6 min.", "BoltzTraP2, band interpolation and Boltzmann transport, 5 runs (16 atoms, 4 bands): from 2 s (50 irreducible k-points) to 15 s (1,859 irreducible k-points) on 4 vCPUs (AMD EPYC), summing to 24 s.", "Together these used 2.1 vCPU-hours."]}}